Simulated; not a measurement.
{"title": "Diffusion of Li through Mo₂C, as an interstitial", "series": ["Guests in Mo₂C, between the sites", "Li in conducting carbides, between the sites"], "method": "Plane-wave PAW DFT in our DFT code, in a neutral periodic cell of the ideal crystal, of fixed size, at 0 K, with no zero-point energy or spin–orbit coupling. The learned potential PET-OMat-S 1.0 proposed starting structures, and gives none of the values. r²SCAN relaxed them with quicker settings: a 2×2×2 k-mesh, a smearing of 0.2 eV, coarser grids, larger cores for a host's late metals, and plane waves that fade out around 390 eV. r²SCAN's energies are single points at those structures, on a 6×6×5 mesh (interpolated from a coarser one) with that cutoff at 450 eV and a search for lower electronic and magnetic states, and are extrapolated from a smearing of 0.1 eV to none. PBEsol, RPBE and optB86b-vdW gave single points on the coarse mesh, with spin only where r²SCAN has moments and with those structures stretched to each one's own lattice, and take r²SCAN's correction for the mesh.", "search": "The potential found 14 forms and tried 91 paths between them. r²SCAN then made 18 relaxations, screened the saddles that could matter by single points, and made 3 climbing-image elastic bands, from bent starts. No saddle's vibrations were calculated. The search lets the guest push out a host atom that stays near, but adds no other defect to the ideal crystal. This is diffusion through the perfect lattice, while in a real film grain boundaries are often much faster.", "definitions": "The migration barrier is the highest saddle of the lowest path found on which the guest can travel without end, over the defect's lowest form. The highest saddle over the guest's own element is the solution energy plus the barrier. The guest comes from body-centred cubic Li. The host's formation energy takes its carbon from diamond. A relaxation volume is by how much the defect would swell the crystal at a fixed shape (which the bulk modulus also assumes), and directions are on the conventional cell's three axes.", "known_errors": "Interstitials' barriers in compounds haven't been checked against measurements. In tests, a final mesh 1.6 times as dense moved 9 barriers by 0.01 eV on average (0.4% of their size, and 0.03 eV at most), and 21 vacancies' formation energies by 0.03 eV on average (1.4% of their size, and 0.13 eV at most). Cells of twice the size moved 14 barriers by 0.09 eV on average (3.0% of their size, and 0.39 eV at most), and 12 vacancies' formation energies by 0.07 eV on average (2.3% of their size, and 0.29 eV at most). VASP in our DFT code's place moved 7 barriers by 0.01 eV on average (0.3% of their size, and 0.02 eV at most), and 4 vacancies' formation energies by 0.01 eV on average (0.3% of their size, and 0.02 eV at most). The search can miss a lower path or form. Of 53 routes that a test searched again, twice as hard and with other potentials, 4 ended with a saddle or a resting form over 0.1 eV lower, and 2 with one that much higher, by up to 23% of the barrier. ", "host": {"name": "Mo₂C", "structure": "anti-α-PbO₂ type", "space_group": "Pbcn (60)", "r²SCAN lattice constants, Å": [4.725, 6.052, 5.209], "r²SCAN bulk modulus, GPa": 308, "supercell": "144 sites, at least 12.05 Å from their images", "formation energy, eV per atom": {"r²SCAN": -0.17, "PBEsol": -0.2, "RPBE": -0.18, "optB86b-vdW": -0.19}, "r²SCAN mean Bader charges, e": {"Mo": 0.8, "C": -1.61}, "r²SCAN chemical potentials, in eV from the pure elements'": {"Mo-rich": {"Mo": 0.0, "C": -0.51}, "C-rich": {"Mo": -0.25, "C": 0.0}}}, "values": {"migration barrier, eV": {"r²SCAN": 1.47, "PBEsol": 1.58, "RPBE": 1.46, "optB86b-vdW": 1.5}, "solution energy, eV": {"r²SCAN": 2.95, "PBEsol": 2.96, "RPBE": 2.97, "optB86b-vdW": 2.88}, "highest saddle over the guest's own element, eV": {"r²SCAN": 4.41, "PBEsol": 4.54, "RPBE": 4.44, "optB86b-vdW": 4.38}, "directions": "That barrier is for travel in all three dimensions.", "agreement": "r²SCAN, PBEsol, RPBE and optB86b-vdW put the migration barrier from 1.46 to 1.58 eV, a spread of 8% of r²SCAN's value."}, "rates": {"about": "Each is log₁₀ of a rate in s⁻¹, as ν exp(−E/kT) with that functional's energy. ν is 8.5 THz, the frequency in a sine-shaped well of the limiting hop's r²SCAN height, length and mass. That leaves out the entropy and the number of equivalent hops, which can add two or more decades, and an error of 0.1 eV is 0.75 decades at 400 °C.", "one interstitial's passages over the highest saddle": {"100 °C": {"r²SCAN": -6.9, "PBEsol": -8.4, "RPBE": -6.8, "optB86b-vdW": -7.4}, "400 °C": {"r²SCAN": 1.9, "PBEsol": 1.1, "RPBE": 2.0, "optB86b-vdW": 1.7}, "800 °C": {"r²SCAN": 6.0, "PBEsol": 5.5, "RPBE": 6.1, "optB86b-vdW": 5.9}}}, "the lowest form, in r²SCAN": {"form": "The guest lies off the sites, 2.07 Å from the nearest.", "guest's nearest atoms' distances, Å": {"C": [2.24, 2.25], "Mo": [2.28, 2.28, 2.31, 2.31, 2.32, 2.32]}, "guest's Bader charge, e": 0.76, "guest's Bader volume, Å³": 2.3, "guest's moment, μB": 0.0, "relaxation volume, Å³": 7.5, "atoms around the guest (x y z from it, Å)": "C -2.24 0.06 0.00; C 2.25 0.06 0.00; Mo 1.28 0.01 1.88; Mo -1.28 0.01 -1.89; Mo -1.27 1.71 0.89; Mo -1.32 -1.63 0.97; Mo 1.32 -1.63 -0.98; Mo 1.27 1.71 -0.90; C 0.00 -2.96 0.00; C -0.02 -1.49 2.61; C 0.02 -1.48 -2.62; C 0.00 3.14 0.00"}, "the highest saddle, in r²SCAN": {"on a hop in which": "the guest moves 3.78 Å", "guest's nearest atoms' distances, Å": {"C": [1.95, 1.97, 2.04], "Mo": [2.12, 2.14, 2.16, 2.4, 2.44]}, "guest's Bader charge, e": 0.77, "guest's Bader volume, Å³": 2.2, "guest's moment, μB": 0.0, "relaxation volume, Å³": 8.8, "atoms around the guest (x y z from it, Å)": "C -1.09 1.39 0.83; C 1.08 -0.05 -1.65; C 1.05 -1.48 0.92; Mo 0.11 1.86 -1.01; Mo 0.08 -1.90 -0.97; Mo -0.19 -0.15 2.15; Mo 2.40 -0.12 0.00; Mo -2.44 -0.03 0.03; Mo -0.06 -0.07 -3.39; Mo -0.01 2.91 1.76"}, "path": {"about": "Energies here are r²SCAN's with the quicker settings, over form A, which is the lowest with the final ones. These hops can be repeated without end, and each round advances the guest by 2.36 Å along [1 0 0] on average.", "forms": {"A": {"energy, eV": 0.0, "form": "The guest lies off the sites, 2.07 Å from the nearest."}}, "hops": [{"from": "A", "to": "A", "in which": "the guest moves 3.78 Å", "top, eV": 1.49}]}, "run_times": ["r²SCAN relaxation of the perfect supercell, in our DFT code (144 atoms): 133 s on 16 vCPUs (AMD EPYC).", "r²SCAN single points at the full cutoff, on the fine mesh with a search for lower electronic states, and on the coarse mesh, in our DFT code, 4 runs (144 to 145 atoms): 496 to 985 s each on 32 vCPUs (AMD EPYC, Intel Xeon).", "single points in PBEsol, RPBE, optB86b-vdW, in our DFT code, 2 runs (144 to 145 atoms): 395 to 1,149 s each on 8 vCPUs (AMD EPYC, AMD EPYC 9755).", "relaxations of a reference crystal or molecule in each functional, in our DFT code, 8 runs (1 to 12 atoms): 5 to 66 s each on 8 vCPUs (AMD EPYC, Intel Xeon).", "a search for forms and paths with the learned potential PET-OMat-S 1.0, which only proposes structures (145 atoms): 4,240 s on 8 vCPUs (Intel Xeon).", "a stretch of the search for the lowest path, which is many r²SCAN relaxations and elastic bands, in our DFT code, 3 runs (145 atoms): 2,274 to 3,366 s each on 16 vCPUs (AMD EPYC, Intel Xeon)."]}